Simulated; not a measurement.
{"material": "Fm-3m Na₂Se(110) on Pn-3m Ag₂O(110)", "family": "junctions of semiconductors and insulators", "design": {"substrate": "Ag2O", "film": "Na2Se", "fit": 1}, "method": "One abrupt interface between two stoichiometric slabs in vacuum, at 0 K, with the film strained to the substrate. Indices are on the axes of each space group's standard setting. Each crystal was relaxed beforehand in r²SCAN+rVV10 in VASP. The learned potential PET-MAD ranked its faces and endings, and with D3 chose the arrangement, and but for magnetic metals and some other magnets set the film's thinning and inner displacements and each slab's far face, which DFT holds as they are. r²SCAN+rVV10 in our DFT code (PAW, 480 eV, dipole correction) relaxed up to 6 Å on each side of the interface, and the same atoms of each slab alone, for up to three pairs of endings. The values are those of the pair with the highest work of separation less the cost of its two cuts, which is the potential's less what the bare slabs gain in DFT. Band edges are those of the unstrained bulk crystals in HSE06, plus any spin–orbit shift from r²SCAN in VASP, lined up by the atoms' potentials in each slab's middle, and followed to the interface along any field there.", "check_against_measurements": {"summary": "The valence offsets were compared with published measurements on 103 pairs, whatever face was measured, and the conduction offsets on 40, many of them derived from measured gaps. They were 0.91 and 0.93 eV off (root mean square). Half of the valence offsets were within 0.38 eV, but 19 missed by over 1 eV, and the worst by 3.9 eV. Sorted afterwards, those with a face that is said to be made neutral by a partly filled plane, or with a warning of a field, did no better than predicting no change, and those with a gap of over 6 eV were about 1.2 eV off. The work and the dipole are unchecked. About a fifth of the library was added after this comparison: most of its magnets, ordered alloys and semimetals, every crystal of over 24 atoms, and those with Pr, Nd or a noble gas.", "properties": {"valence offset": {"bar": "missed, with a mean error in a change of 0.92 eV, against a bar of 0.35 and 1.76 for predicting no change", "least_change_taken_as_resolved": "0.95 eV"}, "conduction offset": {"bar": "missed, with a mean error in a change of 0.70 eV, against a bar of 0.35 and 1.42 for predicting no change", "least_change_taken_as_resolved": "0.95 eV"}}}, "known_limit": "Our DFT code often warns that a k-mesh, which is shifted off Γ, lacks the crystal's symmetry. For 107 bulk crystals with that warning, the HSE06 gaps were within 0.1 eV of VASP's. Its effect on the slabs is untested.", "warnings": ["Nothing tests how far the two crystals would react in time, or whether this interface could be grown. Other faces, endings or oxygen contents can give very different values."], "caution": "Some of these results are doubtful; see the notes after them.", "substrate": {"formula": "Ag2O", "space_group": "Pn-3m", "lattice_lengths_A": [4.729, 4.729, 4.729], "face": "(110)", "cells_in_the_ending": 1, "outer_planes_before_relaxing": "Ag, Ag₂O₂ at 1.7 Å (the cut goes through a plane of Ag₂, and leaves it partly filled, with Ag)", "on_the_relaxed_bare_face": "each element's outermost atom lies at a depth of 0.0 Å for Ag and 0.6 Å for O", "hse06_gap_eV": 1.03, "r2scan_rvv10_gap_without_spin_orbit_coupling_eV": 0.24, "spin_orbit_coupling_included": true, "bare_ionisation_energy_eV": 5.29, "bare_electron_affinity_eV": 4.26}, "film": {"formula": "Na2Se", "space_group": "Fm-3m", "lattice_lengths_A": [6.736, 6.736, 6.736], "face": "(110)", "cells_in_the_ending": 1, "outer_planes_before_relaxing": "Na₂Se, Na₂Se at 2.4 Å", "on_the_relaxed_bare_face": "each element's outermost atom lies at a depth of 0.0 Å for Na and 0.0 Å for Se", "note": "The lattice lengths are the unstrained crystal's, and the bare levels the strained film's.", "hse06_gap_eV": 2.95, "r2scan_rvv10_gap_without_spin_orbit_coupling_eV": 2.66, "spin_orbit_coupling_included": true, "bare_ionisation_energy_eV": 5.31, "bare_electron_affinity_eV": 2.37}, "fit": "1 cell of Na₂Se(110) on 1 of Ag₂O(110), with [1-10] along [001], in 31.6 Å² and 66 atoms; the film is strained by −0.7% and −0.7% in the plane and +0.6% along its normal", "values": {"valence_offset_eV": -0.82, "conduction_offset_eV": 1.1, "work_of_separation_J_per_m2": 1.02, "shortest_distance_across_A": 2.48, "interface_dipole_eV": -0.79, "alignment": "straddling (type I), with the lower conduction edge in Ag₂O and the higher valence edge in Ag₂O"}, "standard_errors": {}, "definitions": {"valence_offset_eV": "The film's valence edge less the substrate's.", "conduction_offset_eV": "The film's conduction edge less the substrate's.", "work_of_separation_J_per_m2": "The energy to part the interface into two relaxed slabs, with the film still strained.", "shortest_distance_across_A": "The shortest distance between an atom of the substrate and one of the film.", "interface_dipole_eV": "How far joining raises the film's levels against the substrate's, from where a common vacuum level puts them."}, "search": ["the learned potential PET-MAD, with D3's dispersion, relaxed 32 placings, and has a work of separation of 1.03 J/m² for this one", "Ag₂O ends, before relaxing and in one cell of its face, in Ag, Ag₂O₂ at 1.7 Å (the cut goes through a plane of Ag₂, and leaves it partly filled, with Ag)", "Na₂Se ends, before relaxing and in one cell of its face, in Na₂Se, Na₂Se at 2.4 Å"], "other_endings": [], "bonding": "shortest distance across 2.48 Å (Se–Ag, the film's atom first); contacts within 1.17 times their covalent radii and 0.7 Å of both atoms' shortest: Se–Ag 3.2 per nm² at 2.48 Å, Na–O 6.3 per nm² at 2.49 Å, Na–Ag 12.6 per nm² at 3.00–3.15 Å", "structure": {"cell_A": [[4.729, 0.0, 0.0], [0.0, 6.687, 0.0], [0.0, 0.0, 53.76]], "symbols": "Ag Ag Ag O O Ag Ag Ag Ag O O Ag Ag Ag Ag O O Ag Ag Ag Ag O O Ag Ag Ag Ag O O Ag Ag Ag Ag O O Ag Ag Ag Ag O O Ag Na Na Se Na Na Se Na Na Se Na Na Se Na Na Se Na Na Se Na Na Se Na Na Se", "substrate_atoms": 42, "positions_from_the_learned_potential_A": [[2.15, 0.01, 6.73], [3.85, 1.83, 7.68], [3.86, 4.88, 7.66], [0.09, 0.02, 7.4], [2.53, 3.36, 7.49], [1.35, 3.36, 9.15], [1.01, 0.01, 9.31], [3.59, 5.02, 10.86], [3.59, 1.69, 10.85], [0.09, 3.36, 10.79], [2.38, 0.01, 10.88], [1.18, 0.0, 12.53], [1.18, 3.34, 12.53], [3.55, 1.67, 14.2], [3.55, 5.02, 14.2], [0.0, 0.0, 14.2], [2.36, 3.34, 14.2], [1.18, 3.34, 15.87], [1.18, 0.0, 15.87], [3.55, 5.02, 17.55], [3.55, 1.67, 17.55], [0.0, 3.34, 17.55], [2.36, 0.0, 17.55], [1.18, 0.0, 19.22], [1.18, 3.34, 19.22], [3.55, 1.67, 20.89], [3.55, 5.02, 20.89], [0.0, 0.0, 20.89], [2.36, 3.34, 20.89], [1.18, 3.34, 22.56], [1.18, 0.0, 22.56], [3.79, 4.96, 24.11], [3.79, 1.72, 24.12], [0.31, 3.34, 24.48], [2.64, 0.01, 23.99], [1.14, 6.65, 25.42], [1.0, 3.21, 26.52], [3.24, 1.59, 27.26], [3.25, 4.81, 27.27], [4.13, 6.55, 26.55], [2.35, 3.2, 28.27], [0.98, 6.52, 28.18], [0.31, 1.65, 47.03], [0.31, 4.73, 47.02], [2.68, 3.19, 47.03], [2.67, 4.84, 44.68], [2.67, 1.54, 44.68], [0.31, 6.54, 44.76], [0.31, 1.52, 42.31], [0.31, 4.87, 42.31], [2.67, 3.19, 42.31], [2.67, 4.86, 39.91], [2.67, 1.52, 39.91], [0.31, 6.54, 39.91], [0.31, 1.52, 37.52], [0.31, 4.87, 37.52], [2.67, 3.19, 37.52], [2.67, 4.86, 35.12], [2.67, 1.52, 35.12], [0.31, 6.54, 35.12], [0.32, 1.56, 32.78], [0.33, 4.83, 32.78], [2.69, 3.2, 32.71], [2.62, 4.76, 30.18], [2.61, 1.65, 30.17], [0.3, 6.55, 30.56]], "relaxed_positions_A": [[2.15, 0.01, 6.73], [3.85, 1.83, 7.68], [3.86, 4.88, 7.66], [0.09, 0.02, 7.4], [2.53, 3.36, 7.49], [1.35, 3.36, 9.15], [1.01, 0.01, 9.31], [3.59, 5.02, 10.86], [3.59, 1.69, 10.85], [0.09, 3.36, 10.79], [2.38, 0.01, 10.88], [1.18, 0.0, 12.53], [1.18, 3.34, 12.53], [3.55, 1.67, 14.2], [3.55, 5.02, 14.2], [0.0, 0.0, 14.2], [2.36, 3.34, 14.2], [1.18, 3.34, 15.87], [1.18, 0.0, 15.87], [3.55, 5.02, 17.55], [3.55, 1.67, 17.55], [0.0, 3.34, 17.55], [2.36, 0.0, 17.55], [1.18, 0.0, 19.22], [1.18, 3.34, 19.22], [3.55, 1.67, 20.89], [3.55, 5.02, 20.89], [0.0, 0.0, 20.89], [2.36, 3.34, 20.89], [1.18, 3.34, 22.56], [1.18, 0.0, 22.56], [3.78, 4.96, 24.14], [3.79, 1.73, 24.15], [0.31, 3.34, 24.49], [2.66, 0.01, 23.97], [1.19, 6.65, 25.42], [1.05, 3.23, 26.48], [3.27, 1.6, 27.25], [3.28, 4.81, 27.26], [4.16, 6.54, 26.54], [2.35, 3.2, 28.25], [1.02, 6.51, 28.16], [0.33, 1.65, 47.05], [0.33, 4.74, 47.05], [2.69, 3.19, 47.05], [2.69, 4.85, 44.7], [2.68, 1.54, 44.7], [0.32, 6.54, 44.79], [0.32, 1.52, 42.33], [0.32, 4.87, 42.33], [2.69, 3.2, 42.33], [2.69, 4.86, 39.93], [2.69, 1.53, 39.93], [0.32, 6.54, 39.93], [0.32, 1.52, 37.54], [0.32, 4.87, 37.54], [2.69, 3.2, 37.54], [2.69, 4.86, 35.14], [2.69, 1.53, 35.14], [0.32, 6.54, 35.14], [0.33, 1.56, 32.79], [0.33, 4.83, 32.79], [2.69, 3.19, 32.7], [2.63, 4.74, 30.18], [2.62, 1.65, 30.17], [0.29, 6.54, 30.53]], "largest_force_eV_per_A": 0.029}, "notes_on_the_results": {"warnings": ["Ag₂O's bare levels, and so the dipole, are those of its partly filled plane, and may be far from a real surface's. So may the line-up, where the crystals hardly bond.", "Alone, the slab of Ag₂O has rearranged, moving an atom of Ag by 2.0 Å. Its bare levels are that slab's, and the work is measured against it."]}, "run_times": ["structure search with the learned potential PET-MAD and D3 (66 atoms): 128 s on 16 vCPUs (AMD EPYC).", "r²SCAN+rVV10 potentials and edges of a bulk crystal in our DFT code, 2 runs (3 to 6 atoms): 4 s each on 16 vCPUs (AMD EPYC).", "HSE06 band edges of a bulk crystal in our DFT code, 2 runs (3 to 6 atoms): 5 to 6 s each on 16 vCPUs (AMD EPYC).", "r²SCAN+rVV10 relaxation of a slab in our DFT code, 3 runs (24 to 66 atoms): 37 to 346 s each on 16 vCPUs (AMD EPYC, Intel Xeon).", "r²SCAN+rVV10 single point of a slab in our DFT code, 3 runs (24 to 66 atoms): 18 to 244 s each on 16 vCPUs (AMD EPYC, Intel Xeon)."]}